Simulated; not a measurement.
{"property": "segregation of a dopant, solute or vacancy to a planar fault", "host": "SiC", "host_structure": "4H", "fault": "single Shockley stacking fault (3,1) on (0 0 0 1)", "guest": "interstitial He, neutral", "series": ["Interstitials at the single Shockley stacking fault (3,1) on (0 0 0 1) in 4H-SiC"], "definition": "A segregation energy is that of the cell with the guest at a site, less that with it at the reference, 15.0 Å from the fault's middle. A negative one means that the fault binds the guest. The fault's numbers are Zhdanov's, counted towards the Si face. The record is for this charge alone, which needn't be the stable one.", "method": "r²SCAN in VASP 6.6.1, with plane waves and PAW, in a fixed periodic cell of 288 sites, in which the faults lie 30 Å apart and the guest 10.7 Å from its images. The learned potential PET-MAD, which knows no charge, relaxed 35 starts, in the empty spheres and bonds near the fault and far from it. r²SCAN relaxed every atom from 9 starts, among them the potential's lowest forms, shaken and without symmetry. It took the PAW files C, Si and He, and our own optimiser moved the atoms. Any Bader charges are critic2's, on VASP's grid, and any moments are within the PAW spheres. The plane waves had a cutoff of 520 eV, with Gaussian smearing of 0.01 eV, and energies are taken to zero width. The k-mesh was 2×2×1, shifted off Γ. Each final structure was run with and without spin, unless it had closed shells and a gap of over 0.4 eV, and the lower state kept. HSE06 and PBEsol repeated the main sites as single points on r²SCAN's structures, at 520 and 520 eV. The structures were scaled by 1.001 for PBEsol, which brings the pure host to that functional's own volume. HSE06 began from r²SCAN's spin, at the one k-point (¼, ¼, ¼) and with a coarser grid for the orbitals, and its energies add r²SCAN's change from those to its own mesh and grid. There is no spin–orbit coupling, and no vibration or temperature. Neighbours are listed out to 2.30 Å, or to 1.22 times the nearest one's distance if that is more. The clean fault's and the perfect crystal's values are from smaller cells, with their own meshes and cutoffs.", "known_errors": "No segregation energy has been checked against a measurement. Wider or longer cells moved ten guests' energies by 0.003 eV (3%) on average, and at most by 0.019. A search with about three times the starts, and harder shakes, changed one of 32 cases drawn at random by over 0.01 eV: an interstitial H, by 0.08. None of those guests had a lone pair. Any checks and tests that are quoted were made in another program, our DFT code, on like cells. On 33 cases in semiconductors, the two programs' segregation energies differed on average by 0.005 eV (2%) in r²SCAN and 0.004 (2%) in HSE06, and at most by 0.04 of 1.5 eV.", "segregation_energy_on_the_lowest_site_found_near_the_fault's_middle_eV": {"r2SCAN": -0.009, "HSE06": -0.007, "PBEsol": -0.009}, "agreement": "Every method is within 0.01 of zero.", "sites": [{"height_ang": 0.31, "segregation_energy_eV": {"r2SCAN": 1.093}, "r2SCAN": {"neighbours_ang": "4 C at 1.935, 6 Si at 2.209", "bader_charge_e": -0.1, "gap_on_a_mesh_that_misses_the_band_edges_eV": 2.72}}, {"height_ang": -0.32, "segregation_energy_eV": {"r2SCAN": 0.581, "HSE06": 0.575, "PBEsol": 0.545}, "r2SCAN": {"neighbours_ang": "4 Si at 1.944, 6 C at 2.193", "bader_charge_e": -0.1, "gap_on_a_mesh_that_misses_the_band_edges_eV": 2.71}}, {"height_ang": 2.4, "segregation_energy_eV": {"r2SCAN": -0.009, "HSE06": -0.007, "PBEsol": -0.009}, "r2SCAN": {"neighbours_ang": "3 Si at 2.010, 3 C at 2.095, 3 C at 2.311", "bader_charge_e": -0.1, "gap_on_a_mesh_that_misses_the_band_edges_eV": 2.72}}, {"height_ang": -12.9, "segregation_energy_eV": {"r2SCAN": 0.595}, "r2SCAN": {"neighbours_ang": "4 Si at 1.943, 5 C at 2.192, 1 C at 2.195", "bader_charge_e": -0.1, "gap_on_a_mesh_that_misses_the_band_edges_eV": 2.73}}, {"height_ang": 15.0, "role": "the reference", "stands_at_eV": 0.0, "r2SCAN": {"neighbours_ang": "3 Si at 2.010, 3 C at 2.095, 3 C at 2.311", "bader_charge_e": -0.1, "gap_on_a_mesh_that_misses_the_band_edges_eV": 2.73}}], "relaxation_volume_at_the_reference_from_the_cell's_pressure_r2SCAN_ang3": 3.4, "clean_fault_r2SCAN": {"energy_mJ_per_m2": 15.1, "expansion_along_the_normal_ang": 0.001, "volume_for_each_site_ang3": 10.32}, "perfect_crystal_r2SCAN": {"space_group": "P6_3mc (186)", "unstrained_cell_to_which_the_indices_refer": {"a_ang": 3.076, "b_ang": 3.076, "c_ang": 10.071, "alpha": 90.0, "beta": 90.0, "gamma": 120.0}, "bulk_modulus_at_fixed_shape_and_sites_GPa": 228, "unstrained_gap_on_its_own_denser_mesh_eV": 2.61}, "structures_r2SCAN": {"about": "The atoms are those nearest the guest, in Å from it, with z along the fault's normal.", "cell_ang": [[9.228, -5.328, 0.0], [0.0, 10.655, 0.0], [-1.538, -0.888, 30.214]], "at_a_height_of_2.4_ang": ["He 0.000 0.000 0.000", "Si 0.000 1.819 -0.853", "Si 1.576 -0.910 -0.853", "Si -1.577 -0.911 -0.853", "C 0.000 1.804 1.064", "C 1.563 -0.903 1.064", "C -1.564 -0.903 1.064", "C 1.544 0.891 -1.471", "C 0.000 -1.783 -1.471", "C -1.544 0.891 -1.471", "Si 1.548 0.893 1.693", "Si 0.000 -1.789 1.692", "Si -1.549 0.893 1.693"], "at_the_reference": ["He 0.000 0.000 0.000", "Si 1.575 0.909 -0.854", "Si -1.577 0.910 -0.854", "Si -0.001 -1.821 -0.854", "C 1.562 0.902 1.064", "C -0.001 -1.805 1.064", "C -1.564 0.902 1.064", "C -0.001 1.782 -1.471", "C 1.543 -0.892 -1.472", "C -1.544 -0.892 -1.471", "Si -0.001 1.788 1.687", "Si 1.548 -0.895 1.686", "Si -1.549 -0.894 1.686"]}, "run_times": ["r²SCAN relaxation of the perfect crystal, in VASP (8 atoms): 614 s on 16 vCPUs (AMD EPYC).", "r²SCAN relaxation of a fault, with single points of it and of the perfect crystal, in VASP (24 atoms): 473 s on 32 vCPUs (AMD EPYC).", "a search of a guest's sites and forms on the learned potential PET-MAD (288 atoms): 246 s on 16 vCPUs (AMD EPYC).", "r²SCAN runs of the wide cell without a guest, in VASP, 2 runs (288 atoms): 974 to 6,084 s each on 32 vCPUs (AMD EPYC).", "r²SCAN relaxation and single point of a guest at one site, in VASP, 9 runs (289 atoms): 3,466 to 7,042 s each on 32 vCPUs (AMD EPYC, Intel Xeon).", "HSE06 single points on r²SCAN's structures, in VASP, 3 runs (289 atoms): 3,225 to 4,160 s each on 32 vCPUs (AMD EPYC).", "PBEsol search for the perfect crystal's volume, in VASP (8 atoms): 41 s on 16 vCPUs (AMD EPYC).", "PBEsol single points on r²SCAN's structures, in VASP, 3 runs (289 atoms): 354 to 412 s each on 32 vCPUs (AMD EPYC, Intel Xeon)."]}